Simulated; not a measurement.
{"material": "Im-3m Li(110) on Fm-3m Cs₂ZrCl₆(110)", "family": "metals on semiconductors and insulators", "design": {"substrate": "Cs2ZrCl6", "film": "Li", "fit": 1}, "method": "One abrupt interface between two stoichiometric slabs in vacuum, at 0 K, with the film strained to the substrate. Indices are on the axes of each space group's standard setting. Each crystal was relaxed beforehand in r²SCAN+rVV10 in VASP. The learned potential PET-MAD ranked its faces and endings, and with D3 chose the arrangement, and but for magnetic metals and some other magnets set the film's thinning and inner displacements and each slab's far face, which DFT holds as they are. r²SCAN+rVV10 in our DFT code (PAW, 480 eV, dipole correction) relaxed up to 6 Å on each side of the interface, and the same atoms of each slab alone, for up to three pairs of endings. The values are those of the pair with the highest work of separation less the cost of its two cuts, which is the potential's less what the bare slabs gain in DFT. Band edges are those of the unstrained bulk crystals in HSE06, plus any spin–orbit shift from r²SCAN in VASP, lined up by the atoms' potentials in each slab's middle, and followed to the interface along any field there.", "check_against_measurements": {"summary": "The barriers were compared with published measurements on 249 pairs, whatever face was measured and with a pair's two barriers related by its measured gap, and were 0.45 eV off for electrons and 0.53 for holes (root mean square), with the largest misses on wide gaps. Their differences between two substrates under one metal beat predicting none, though for electrons only narrowly without the gaps of over 5 eV, but those between two metals on one substrate didn't: they were 0.44 eV off against 0.38, though 70% of those measured at 0.2 eV or more had the right sign. The works were compared with those of 62 pairs, mostly from liquid drops on ceramics or glass and then raised by 28% (the median by which the solid metals' calculated surface energies exceed their liquids' measured surface tensions), and were 0.76 J/m² too high on average, most of all on nitrides, SiC and diamond, and their differences were worse than predicting none (1.04 against 0.54 J/m²). The dipole is unchecked. Where two metals' barriers were calculated to differ by 0.65 eV or more, the measured difference was typically a third of that, so a ranking of metals is the calculation's, and may not hold in real contacts. The 25 electron barriers that were calculated at 0.6 eV or less, with 1.5 eV or more for holes, were 0.5 eV too low on average. About a fifth of the library was added after this comparison: most of its magnets, ordered alloys and semimetals, every crystal of over 24 atoms, and those with Pr, Nd or a noble gas. Eleven electron barriers with those metals, seven of them Cr's, were then 0.77 eV off, or 0.43 without Cr on BN, which was 2.2 eV too low. Three more were stopped unfinished.", "properties": {"electron barrier": {"bar": "missed, with an error in a change of substrate of 0.63 eV, against a bar of 0.40 and 1.31 for predicting no change", "least_change_taken_as_resolved": "0.65 eV"}, "hole barrier": {"bar": "missed, with an error in a change of substrate of 0.80 eV, against a bar of 0.40 and 1.71 for predicting no change", "least_change_taken_as_resolved": "0.8 eV"}}, "failed": {"a barrier's change between two metals on one substrate": "an error of 0.44 eV, against a bar of 0.40 and 0.38 for predicting no change", "work of separation": "an error in a change of 1.04 J/m², against a bar of 0.45 and 0.54 for predicting no change"}}, "known_limit": "Against measurements of liquid metals on crystals with a gap, this method's works of separation did worse than predicting no change. They are those of ideal, clean faces, and can be many times the measured ones, above all on diamond, SiC and nitrides. Our DFT code often warns that a k-mesh, which is shifted off Γ, lacks the crystal's symmetry. For 107 bulk crystals with that warning, the HSE06 gaps were within 0.1 eV of VASP's. Its effect on the slabs is untested.", "warnings": ["Nothing tests how far the two crystals would react in time, or whether this interface could be grown. Other faces, endings or oxygen contents can give very different values."], "caution": "Some of these results are doubtful; see the notes after them.", "substrate": {"formula": "Cs2ZrCl6", "space_group": "Fm-3m", "lattice_lengths_A": [10.317, 10.317, 10.317], "face": "(110)", "cells_in_the_ending": 1, "outer_planes_before_relaxing": "Cl₂, Cs₂ZrCl₂ at 1.7 Å (the cut goes through a plane of Cl₄, and leaves it partly filled, with Cl₂)", "on_the_relaxed_bare_face": "each element's outermost atom lies at a depth of 0.0 Å for Cl, 1.6 Å for Zr and 1.8 Å for Cs", "hse06_gap_eV": 4.92, "r2scan_rvv10_gap_without_spin_orbit_coupling_eV": 4.04, "spin_orbit_coupling_included": true, "bare_ionisation_energy_eV": 8.16, "bare_electron_affinity_eV": 3.23}, "film": {"formula": "Li", "space_group": "Im-3m", "lattice_lengths_A": [3.474, 3.474, 3.474], "face": "(110)", "cells_in_the_ending": 1, "outer_planes_before_relaxing": "Li, Li at 2.5 Å", "note": "The lattice lengths are the unstrained crystal's, and the bare levels the strained film's.", "bare_work_function_eV": 3.3}, "fit": "18 cells of Li(110) on 2 of Cs₂ZrCl₆(110), with [2-21] along [001], in 150.5 Å² and 180 atoms; the film is strained by −1.0% and −1.0% in the plane and +0.6% along its normal", "values": {"electron_barrier_eV": 0.36, "hole_barrier_eV": 4.57, "work_of_separation_J_per_m2": 0.34, "shortest_distance_across_A": 2.31, "interface_dipole_eV": -0.29}, "standard_errors": {"electron_barrier_eV": 0.2, "hole_barrier_eV": 0.2, "interface_dipole_eV": 0.2}, "definitions": {"electron_barrier_eV": "The substrate's conduction edge less the Fermi level.", "hole_barrier_eV": "The Fermi level less the substrate's valence edge.", "work_of_separation_J_per_m2": "The energy to part the interface into two relaxed slabs, with the film still strained.", "shortest_distance_across_A": "The shortest distance between an atom of the substrate and one of the film.", "interface_dipole_eV": "How far joining raises the film's levels against the substrate's, from where a common vacuum level puts them.", "standard_errors": "Rough allowances for tied endings, a field in a slab, charge in r²SCAN's bands or a semimetal's gap on the k-mesh. They aren't statistical, and leave out the method's own error."}, "search": ["the learned potential PET-MAD, with D3's dispersion, relaxed 32 placings, and has a work of separation of 0.51 J/m² for this one", "Cs₂ZrCl₆ ends, before relaxing and in one cell of its face, in Cl₂, Cs₂ZrCl₂ at 1.7 Å (the cut goes through a plane of Cl₄, and leaves it partly filled, with Cl₂)"], "other_endings": [], "bonding": "shortest distance across 2.31 Å (Li–Cl, the film's atom first); contacts within 1.17 times their covalent radii and 0.7 Å of both atoms' shortest: Li–Cl 10.6 per nm² at 2.31–2.65 Å, Li–Cs 0.7 per nm² at 4.24 Å", "structure": {"cell_A": [[0.0, 10.317, 0.0], [-14.591, 0.0, 0.0], [0.0, 0.0, 43.2]], "symbols": "Cl Cl Cs Cs Zr Cl Cl Cl Cl Cl Cl Cs Cs Zr Cl Cl Cl Cl Cl Cl Cs Cs Zr Cl Cl Cl Cl Cl Cl Cs Cs Zr Cl Cl Cl Cl Cl Cl Cs Cs Zr Cl Cl Cl Cl Cl Cl Cs Cs Zr Cl Cl Cl Cl Cl Cl Cs Cs Zr Cl Cl Cl Cl Cl Cl Cs Cs Zr Cl Cl Cl Cl Cl Cl Cs Cs Zr Cl Cl Cl Cl Cl Cl Cs Cs Zr Cl Cl Cl Cl Li Li Li Li Li Li Li Li Li Li Li Li Li Li Li Li Li Li Li Li Li Li Li Li Li Li Li Li Li Li Li Li Li Li Li Li Li Li Li Li Li Li Li Li Li Li Li Li Li Li Li Li Li Li Li Li Li Li Li Li Li Li Li Li Li Li Li Li Li Li Li Li Li Li Li Li Li Li Li Li Li Li Li Li Li Li Li Li Li Li", "substrate_atoms": 90, "positions_from_the_learned_potential_A": [[-1.8, 0.0, 6.8], [-5.5, 10.31, 6.79], [-3.65, 2.44, 8.62], [-3.65, 7.87, 8.61], [-7.3, 0.0, 8.44], [-7.3, 7.84, 8.52], [-7.3, 2.48, 8.52], [-5.59, 10.32, 10.27], [-1.72, 10.31, 10.27], [-5.38, 5.16, 10.41], [-1.92, 5.15, 10.41], [-7.29, 7.76, 12.16], [-7.29, 2.56, 12.16], [-3.65, 5.16, 12.19], [-3.65, 2.69, 12.2], [-3.65, 7.63, 12.2], [-1.9, 5.16, 13.93], [-5.4, 5.16, 13.93], [-1.75, 10.32, 14.08], [-5.55, 10.32, 14.08], [-3.65, 2.58, 15.83], [-3.65, 7.74, 15.83], [-7.3, 0.0, 15.83], [-7.3, 7.84, 15.83], [-7.3, 2.47, 15.83], [-5.55, 0.0, 17.58], [-1.75, 0.0, 17.58], [-5.4, 5.16, 17.73], [-1.9, 5.16, 17.73], [-7.29, 7.76, 19.33], [-7.29, 2.55, 19.36], [-3.64, 5.17, 19.43], [-3.66, 2.69, 19.51], [-3.61, 7.64, 19.52], [-1.88, 5.14, 21.24], [-5.39, 5.21, 21.24], [-1.76, 10.24, 21.72], [-5.58, 10.09, 21.63], [-3.59, 2.63, 22.89], [-3.63, 7.61, 23.01], [-7.26, 0.25, 23.35], [-7.39, 8.19, 24.4], [-7.14, 2.68, 23.06], [-5.32, 0.48, 25.12], [-1.79, 9.95, 25.37], [-9.1, 0.0, 6.8], [-12.8, 10.31, 6.79], [-10.94, 2.44, 8.62], [-10.94, 7.87, 8.61], [-0.0, 0.0, 8.44], [-0.0, 7.84, 8.52], [-0.0, 2.48, 8.52], [-12.88, 10.32, 10.27], [-9.01, 10.31, 10.27], [-12.68, 5.16, 10.41], [-9.21, 5.15, 10.41], [-14.59, 7.76, 12.16], [-14.59, 2.56, 12.16], [-10.94, 5.16, 12.19], [-10.95, 2.69, 12.2], [-10.94, 7.63, 12.2], [-9.19, 5.16, 13.93], [-12.69, 5.16, 13.93], [-9.05, 10.32, 14.08], [-12.84, 10.32, 14.08], [-10.94, 2.58, 15.83], [-10.94, 7.74, 15.83], [-14.59, 0.0, 15.83], [-14.59, 7.84, 15.83], [-14.59, 2.47, 15.83], [-12.84, 0.0, 17.58], [-9.05, 0.0, 17.58], [-12.69, 5.16, 17.73], [-9.19, 5.16, 17.73], [-14.58, 7.76, 19.36], [-14.58, 2.53, 19.34], [-10.94, 5.16, 19.43], [-10.93, 2.68, 19.52], [-10.96, 7.63, 19.53], [-9.2, 5.18, 21.25], [-12.71, 5.14, 21.25], [-9.09, 10.21, 21.76], [-12.86, 10.29, 21.68], [-10.98, 2.63, 22.95], [-10.94, 7.62, 22.98], [-14.58, 10.12, 23.42], [-14.58, 7.59, 23.59], [-0.03, 2.26, 24.06], [-12.74, 9.89, 25.28], [-8.88, 0.94, 25.3], [-12.36, 0.98, 36.41], [-13.98, 1.55, 34.04], [-12.36, 0.98, 31.61], [-14.08, 1.55, 29.17], [-12.28, 1.01, 27.07], [-13.18, 3.85, 36.41], [-0.2, 4.41, 34.04], [-13.17, 3.85, 31.61], [-0.23, 4.33, 29.18], [-13.26, 3.83, 26.75], [-13.99, 6.71, 36.41], [-1.01, 7.28, 34.04], [-13.98, 6.71, 31.61], [-0.84, 7.23, 28.99], [-14.16, 6.61, 25.83], [-0.21, 9.58, 36.41], [-1.82, 10.14, 34.04], [-0.2, 9.58, 31.61], [-1.85, 10.07, 29.24], [-14.58, 9.52, 26.92], [-1.02, 2.13, 36.41], [-2.63, 2.69, 34.04], [-1.01, 2.13, 31.61], [-2.57, 2.6, 29.06], [-1.08, 1.99, 26.28], [-1.83, 4.99, 36.41], [-3.44, 5.56, 34.04], [-1.82, 4.99, 31.61], [-3.39, 5.6, 29.27], [-1.9, 4.94, 26.86], [-2.64, 7.86, 36.41], [-4.25, 8.42, 34.04], [-2.63, 7.86, 31.61], [-4.36, 8.45, 29.08], [-2.52, 7.96, 26.82], [-3.45, 0.41, 36.41], [-5.07, 0.97, 34.04], [-3.44, 0.41, 31.61], [-5.11, 1.01, 29.22], [-3.61, 0.38, 26.82], [-4.26, 3.27, 36.41], [-5.88, 3.84, 34.04], [-4.25, 3.27, 31.61], [-5.92, 3.89, 29.22], [-4.35, 3.3, 26.99], [-5.07, 6.14, 36.41], [-6.69, 6.7, 34.04], [-5.06, 6.14, 31.61], [-6.82, 6.75, 29.05], [-4.92, 6.17, 26.93], [-5.88, 9.01, 36.41], [-7.5, 9.57, 34.04], [-5.87, 9.0, 31.61], [-7.44, 9.55, 29.23], [-6.02, 8.89, 26.45], [-6.69, 1.55, 36.41], [-8.31, 2.12, 34.04], [-6.68, 1.55, 31.61], [-8.24, 2.1, 29.26], [-6.84, 1.5, 26.68], [-7.5, 4.42, 36.41], [-9.12, 4.99, 34.04], [-7.49, 4.42, 31.61], [-9.12, 4.91, 29.15], [-7.4, 4.49, 26.78], [-8.31, 7.29, 36.41], [-9.93, 7.85, 34.04], [-8.3, 7.29, 31.61], [-9.95, 7.79, 29.09], [-8.41, 7.24, 26.44], [-9.12, 10.15, 36.41], [-10.74, 0.4, 34.04], [-9.11, 10.15, 31.61], [-10.73, 0.41, 29.37], [-9.27, 9.96, 27.16], [-9.93, 2.7, 36.41], [-11.55, 3.27, 34.04], [-9.92, 2.7, 31.61], [-11.58, 3.24, 29.13], [-9.79, 2.63, 26.85], [-10.74, 5.57, 36.41], [-12.36, 6.13, 34.04], [-10.74, 5.57, 31.61], [-12.57, 6.19, 28.97], [-10.78, 5.47, 26.83], [-11.55, 8.43, 36.41], [-13.17, 9.0, 34.04], [-11.55, 8.43, 31.61], [-13.15, 9.08, 29.37], [-11.78, 8.32, 26.89]], "relaxed_positions_A": [[-1.8, 0.0, 6.8], [-5.5, 10.31, 6.79], [-3.65, 2.44, 8.62], [-3.65, 7.87, 8.61], [-7.3, 0.0, 8.44], [-7.3, 7.84, 8.52], [-7.3, 2.48, 8.52], [-5.59, 10.32, 10.27], [-1.72, 10.31, 10.27], [-5.38, 5.16, 10.41], [-1.92, 5.15, 10.41], [-7.29, 7.76, 12.16], [-7.29, 2.56, 12.16], [-3.65, 5.16, 12.19], [-3.65, 2.69, 12.2], [-3.65, 7.63, 12.2], [-1.9, 5.16, 13.93], [-5.4, 5.16, 13.93], [-1.75, 10.32, 14.08], [-5.55, 10.32, 14.08], [-3.65, 2.58, 15.83], [-3.65, 7.74, 15.83], [-7.3, 0.0, 15.83], [-7.3, 7.84, 15.83], [-7.3, 2.47, 15.83], [-5.55, 0.0, 17.58], [-1.75, 0.0, 17.58], [-5.4, 5.16, 17.73], [-1.9, 5.16, 17.73], [-7.3, 7.75, 19.41], [-7.29, 2.57, 19.43], [-3.65, 5.17, 19.46], [-3.66, 2.67, 19.48], [-3.62, 7.65, 19.49], [-1.87, 5.14, 21.26], [-5.4, 5.21, 21.25], [-1.75, 10.22, 21.61], [-5.58, 10.12, 21.55], [-3.59, 2.59, 22.9], [-3.65, 7.64, 23.0], [-7.27, 0.26, 23.28], [-7.45, 8.22, 24.31], [-7.15, 2.69, 23.01], [-5.35, 0.44, 25.06], [-1.81, 9.94, 25.26], [-9.1, 0.0, 6.8], [-12.8, 10.31, 6.79], [-10.94, 2.44, 8.62], [-10.94, 7.87, 8.61], [-0.0, 0.0, 8.44], [-0.0, 7.84, 8.52], [-0.0, 2.48, 8.52], [-12.88, 10.32, 10.27], [-9.01, 10.31, 10.27], [-12.68, 5.16, 10.41], [-9.21, 5.15, 10.41], [-14.59, 7.76, 12.16], [-14.59, 2.56, 12.16], [-10.94, 5.16, 12.19], [-10.95, 2.69, 12.2], [-10.94, 7.63, 12.2], [-9.19, 5.16, 13.93], [-12.69, 5.16, 13.93], [-9.05, 10.32, 14.08], [-12.84, 10.32, 14.08], [-10.94, 2.58, 15.83], [-10.94, 7.74, 15.83], [-14.59, 0.0, 15.83], [-14.59, 7.84, 15.83], [-14.59, 2.47, 15.83], [-12.84, 0.0, 17.58], [-9.05, 0.0, 17.58], [-12.69, 5.16, 17.73], [-9.19, 5.16, 17.73], [-14.59, 7.74, 19.44], [-14.59, 2.54, 19.43], [-10.94, 5.16, 19.46], [-10.93, 2.67, 19.49], [-10.96, 7.65, 19.49], [-9.19, 5.19, 21.26], [-12.72, 5.13, 21.26], [-9.07, 10.23, 21.64], [-12.87, 10.28, 21.59], [-11.0, 2.6, 22.95], [-10.94, 7.68, 22.96], [-14.59, 10.1, 23.35], [-14.56, 7.57, 23.55], [-0.05, 2.24, 23.96], [-12.76, 9.9, 25.22], [-8.9, 0.91, 25.23], [-12.38, 0.97, 36.47], [-14.0, 1.54, 34.1], [-12.37, 0.97, 31.67], [-14.11, 1.56, 29.19], [-12.29, 1.03, 27.04], [-13.19, 3.84, 36.47], [-0.21, 4.4, 34.1], [-13.18, 3.84, 31.67], [-0.23, 4.33, 29.27], [-13.23, 3.9, 26.86], [-14.0, 6.7, 36.47], [-1.03, 7.27, 34.1], [-13.99, 6.7, 31.67], [-0.82, 7.22, 29.0], [-14.19, 6.62, 25.79], [-0.22, 9.57, 36.47], [-1.84, 10.13, 34.1], [-0.21, 9.57, 31.67], [-1.86, 10.04, 29.29], [-14.62, 9.58, 26.87], [-1.03, 2.12, 36.47], [-2.65, 2.68, 34.1], [-1.02, 2.12, 31.67], [-2.56, 2.59, 29.08], [-1.04, 2.08, 26.26], [-1.84, 4.98, 36.47], [-3.46, 5.55, 34.1], [-1.83, 4.98, 31.67], [-3.4, 5.59, 29.35], [-1.91, 4.95, 26.93], [-2.65, 7.85, 36.47], [-4.27, 8.41, 34.1], [-2.64, 7.85, 31.67], [-4.36, 8.45, 29.11], [-2.51, 7.97, 26.81], [-3.46, 0.4, 36.47], [-5.08, 0.96, 34.1], [-3.45, 0.4, 31.67], [-5.1, 1.03, 29.25], [-3.6, 0.4, 26.78], [-4.27, 3.26, 36.47], [-5.89, 3.83, 34.1], [-4.26, 3.26, 31.67], [-5.92, 3.89, 29.28], [-4.36, 3.33, 27.0], [-5.08, 6.13, 36.47], [-6.7, 6.69, 34.1], [-5.07, 6.13, 31.67], [-6.82, 6.74, 29.1], [-4.87, 6.19, 26.98], [-5.89, 9.0, 36.47], [-7.51, 9.56, 34.1], [-5.88, 8.99, 31.67], [-7.43, 9.54, 29.26], [-6.01, 8.87, 26.44], [-6.7, 1.54, 36.47], [-8.32, 2.11, 34.1], [-6.7, 1.54, 31.67], [-8.23, 2.08, 29.3], [-6.84, 1.47, 26.67], [-7.51, 4.41, 36.47], [-9.13, 4.97, 34.1], [-7.51, 4.41, 31.67], [-9.14, 4.9, 29.2], [-7.37, 4.5, 26.85], [-8.33, 7.28, 36.47], [-9.94, 7.84, 34.1], [-8.32, 7.27, 31.67], [-9.93, 7.81, 29.11], [-8.38, 7.25, 26.42], [-9.14, 10.14, 36.47], [-10.75, 0.39, 34.1], [-9.13, 10.14, 31.67], [-10.74, 0.39, 29.41], [-9.28, 9.98, 27.13], [-9.95, 2.69, 36.47], [-11.56, 3.26, 34.1], [-9.94, 2.69, 31.67], [-11.56, 3.19, 29.18], [-9.77, 2.63, 26.85], [-10.76, 5.56, 36.47], [-12.37, 6.12, 34.1], [-10.75, 5.55, 31.67], [-12.51, 6.18, 29.05], [-10.73, 5.48, 26.83], [-11.57, 8.42, 36.47], [-13.18, 8.99, 34.1], [-11.56, 8.42, 31.67], [-13.18, 9.1, 29.39], [-11.82, 8.33, 26.9]], "largest_force_eV_per_A": 0.026}, "notes_on_the_results": {"warnings": ["Cs₂ZrCl₆'s bare levels, and so the dipole, are those of its partly filled plane, and may be far from a real surface's. So may the line-up, where the crystals hardly bond.", "The Fermi level has reached r²SCAN's own conduction band, whose carriers hold it back, so the barriers are less sure. The edges are read just behind the relaxed atoms.", "The joined cell has rearranged, moving an atom of Cl in Cs₂ZrCl₆ by 1.3 Å, and another search could end elsewhere."]}, "run_times": ["structure search with the learned potential PET-MAD and D3 (180 atoms): 178 s on 16 vCPUs (Intel Xeon).", "r²SCAN+rVV10 potentials and edges of a bulk crystal in our DFT code (9 atoms): 8 s on 16 vCPUs (AMD EPYC).", "HSE06 band edges of a bulk crystal in our DFT code (9 atoms): 10 s on 16 vCPUs (AMD EPYC).", "r²SCAN+rVV10 relaxation of a slab in our DFT code, 2 runs (90 to 180 atoms): 203 to 984 s each on 16 vCPUs (Intel Xeon).", "r²SCAN+rVV10 single point of a slab in our DFT code, 2 runs (90 to 180 atoms): 193 to 514 s each on 16 vCPUs (Intel Xeon).", "r²SCAN+rVV10 relaxation of a slab in our DFT code (90 atoms): 101 s on 16 vCPUs (Intel Xeon).", "r²SCAN+rVV10 single point of a slab in our DFT code (90 atoms): 169 s on 16 vCPUs (Intel Xeon)."]}